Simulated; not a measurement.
{"film": "amorphous In–Ga–Zn oxide (In:Ga:Zn = 1:1:4)", "defect": "one added F", "series": "Added F atoms in amorphous In–Ga–Zn oxide (In:Ga:Zn = 1:1:4), from site to site", "method": "Plane-wave PAW DFT in our DFT code, at the one k-point (¼, ¼, ¼) and at the film's own fixed lattice. r²SCAN found the structures, with the middle of a smooth cutoff at 330 eV in the searches and then at 540 eV. HSE06, DD-PBE0 and HISS are single points at those structures, at 510 eV. DD-PBE0 has 1/ε∞ = 0.272 of exact exchange, by the film's calculated ε∞, and HISS is a double range-separated hybrid. An even number of electrons was relaxed without spin, and then tested for a lower magnetic state in r²SCAN, but not in the hybrids. \"HSE06, relaxed\" is no single point, but has each structure converged again in HSE06. At each charge DFT relaxed starting structures about the site. Where a first round of those gave a form of the wanted sort, with an even number of electrons, a learned potential proposed more. The lowest form of that sort was taken, which needn't be the lowest in the cell. Where hops were searched, it then settled, step by step, into any lower minimum that it reaches with its charge kept, either over less than 0.2 eV or, if that minimum is no hop away, by a way no higher than its lowest hop. The film wasn't annealed about it. Only the ion F⁻ was searched, between the film's atoms or in the place of an O that it pushes out. The first starts lay within about 3.5 Å of the chosen O, and were followed wherever they relaxed to. A hop moves the defect by over 1.5 Å, or changes which anions are bonded to each other. It keeps its charge all the way, and in r²SCAN has a barrier back of at least 0.15 eV. Ways on which the charge leaves for a band weren't aimed at, and don't count. A move of under 2.5 Å counts only if the ion both loses a metal and gains one. Changing places with an O was hardly searched. A hop may only cross the void that it's in, and leaving that can take several times as much, so the lowest doesn't show how mobile it is. A hop's barrier is r²SCAN's highest saddle over the start, with no zero-point energy or correction for images. Where it has several, those within 0.1 eV of that one were tested too, and some lower ones, as where its prefactor is large. Its rate adds the waiting time over any of them that lengthens the wait by a quarter or more in some method. An untested one may still be the slowest. A rate is along that one way, and counts no time in any minimum but the start. A hop's end may fall further. A single hop may be undone, so these aren't the activation energies of diffusion. Climbing-image nudged elastic bands (NEBs) ran towards the likeliest neighbouring minima. A saddle was sought at each hump, and any that converged was relaxed down both sides, until saddles, or NEBs with no hump, joined the two ends, or a few rounds had run. The lowest hops found are given, with each sort of end in turn. Rates are from harmonic transition-state theory with quantum modes and no thermal expansion, times Skodje and Truhlar's tunnelling factor for a parabolic barrier. A prefactor is one saddle's rate divided by exp(−barrier/kT), so it includes the zero-point energy, which the barrier leaves out. Every method's rate has r²SCAN's prefactor, in which any other mode within 15 cm⁻¹ of zero counts as 15. The modes are the whole cell's, at the lower cutoff. Structures and charges are r²SCAN's. A way that was still unjoined after a few rounds of NEBs was dropped, unless those put it under every joined hop, in which case more were run. In, Ga and Zn count as bonded to O, F or N within 2.65, 2.35 and 2.5 Å, and to Cl within 0.35 more. Two anions are bonded within 2.1 Å, or 2.3 with Cl. A metal's count of O leaves out an added O₂. Its bond to O is broken or made if it passes that length by 0.15 Å on both sides.", "film's_making": "The film is modelled by 6 cubic, periodic and stoichiometric cells of 156 atoms, with no surface and no hydrogen of their own. A learned potential cooled each from a melt, at 10 K/ps from 1,900 to 700 K, at no pressure. 2 more of this film's cells were dropped for beginning to crystallise. r²SCAN relaxed the cells to zero pressure, though a cube keeps a shear stress of about 1 GPa, and aged them: it put a vacancy (neutral, and +2) or a proton at each O, or a hydride beside each metal atom, relaxed, undid that and relaxed again, and kept any form that was over 0.04 eV lower with no O–O or metal–metal bond. A wider search can still find lower ones. A sputtered or ALD film isn't made so, and its structure may differ.", "known_errors": "At 14 sites of seven such defects in two compositions, r²SCAN's search was repeated with about twice the starts and paths. Two, of F and Cl in an O's place, found lower starts and hadn't ended. Of the others' 14 lowest barriers, eight stayed within 0.05 eV, and six fell, by 3 to 23%, so a lower hop is often missed. Converged again in cells four times as large, in r²SCAN at the lower cutoff, 13 barriers moved by 0.06 eV (root mean square; 4% of their mean), and one of them by about 20%. Another, which moves 26 atoms, didn't converge there. At the same structures, 94 r²SCAN barriers, none of them O₂'s, differed in VASP by 0.05 eV (root mean square; 4% of their mean), and the oxide ion's by 9%. Against the RPA at the same structures, 131 barriers of F, Cl, N₂ and the oxide ion differed by 8% in r²SCAN, 4% in HSE06, 5% in DD-PBE0 and 14% in HISS (root mean squares, over their mean of 1.3 eV). These defects' prefactors weren't tested, and nor was the harmonic approximation.", "lab_check": "We know of no measured barrier or rate that is surely this defect's, so these values are unchecked.", "cell": {"atoms": "In12 Ga12 Zn48 O84", "side_Å": 12.43, "film's_density_g/cm³": 5.7}, "site": "cell 2, site 110, an O that was chosen at random, apart from its cell's others, though its defect then led to a lower form of the cell", "charges": [{"charge": "−1", "start": {"it_is": "a fluoride ion", "its_anions": [{"atom": "F", "its_metals_(and_how_many_O_each_has)": "Zn at 2.02 Å (4 O), Zn at 2.07 Å (4 O), In at 2.23 Å (5 O)", "Bader_charge_e": -0.8}]}, "search": "21 relaxations at neighbouring places, 30 NEBs and 33 saddles, some of which may be the same", "hops": [{"hop": "F moves to another place", "its_move_Å": 2.03, "its_metals": {"kept": "InZn", "lost": "Zn", "gained": "InZn2"}, "saddles_on_the_way": 1, "film's_change": {"furthest_move": "F by 2.03 Å", "move_over_0.5_Å": "1 F and 2 O", "bonds_broken": "1 In–O", "bonds_made": "1 Zn–O"}, "saddle": {"its_unstable_mode_moves_most": "F", "its_anions": [{"atom": "F", "its_metals_(and_how_many_O_each_has)": "Zn at 2.08 Å (4 O), In at 2.11 Å (5 O)", "Bader_charge_e": -0.81}], "atoms_within_3.5_Å_of_the_moving_F_xyz": "F 0.00 0.00 0.00; Zn -1.39 -1.11 -1.08; In -1.15 1.33 1.17; O 0.32 -2.22 -0.91; O 1.05 1.53 1.76; O -2.55 0.52 -0.34; Zn 0.22 -2.47 1.16; Zn 2.30 1.53 0.17; Zn 2.19 -1.60 -0.59; O 2.48 0.25 -1.32; O -0.99 0.07 -2.73; O -0.96 2.79 -0.36; Zn -1.80 1.73 -1.76; In 1.07 0.22 -2.86; Zn 1.82 -0.17 2.47; O 2.86 -1.12 1.17; O -1.89 0.15 2.73; O 0.55 -1.72 2.95", "imaginary_wavenumber_cm⁻¹": 90}, "end": {"it_is": "a fluoride ion", "its_anions": [{"atom": "F", "its_metals_(and_how_many_O_each_has)": "In at 2.24 Å (4 O), In at 2.33 Å (5 O), Zn at 2.39 Å (4 O), Zn at 2.45 Å (4 O), Zn at 2.46 Å (4 O)", "Bader_charge_e": -0.82}]}, "end_over_the_start_eV": {"r²SCAN": 0.48, "HSE06": 0.46, "DD-PBE0": 0.45, "HISS": 0.38, "HSE06, relaxed": 0.47}, "barrier_eV": {"r²SCAN": 0.64, "HSE06": 0.62, "DD-PBE0": 0.61, "HISS": 0.56, "HSE06, relaxed": 0.62}, "barrier's_range_across_methods": {"eV": 0.08, "percent_of_their_mean": 14}, "zero-point_change_eV": 0.03, "rates": {"100 °C": {"prefactor_THz": 0.49, "log10_of_the_rate_per_second": {"r²SCAN": 3.0, "HSE06": 3.4, "DD-PBE0": 3.5, "HISS": 4.2, "HSE06, relaxed": 3.4}, "range_in_decades": 1.1}, "250 °C": {"prefactor_THz": 0.6, "log10_of_the_rate_per_second": {"r²SCAN": 5.6, "HSE06": 5.8, "DD-PBE0": 5.9, "HISS": 6.4, "HSE06, relaxed": 5.9}, "range_in_decades": 0.8}, "400 °C": {"prefactor_THz": 0.66, "log10_of_the_rate_per_second": {"r²SCAN": 7.0, "HSE06": 7.2, "DD-PBE0": 7.3, "HISS": 7.7, "HSE06, relaxed": 7.2}, "range_in_decades": 0.6}}}, {"hop": "F moves to another place", "its_move_Å": 2.97, "its_metals": {"kept": "Zn", "lost": "InZn", "gained": "GaZn2"}, "saddles_on_the_way": 1, "film's_change": {"furthest_move": "F by 2.97 Å", "move_over_0.5_Å": "1 F and 4 O", "bonds_broken": "1 In–O and 1 Zn–O", "bonds_made": "1 In–O and 3 Zn–O"}, "saddle": {"its_unstable_mode_moves_most": "F", "its_anions": [{"atom": "F", "its_metals_(and_how_many_O_each_has)": "Zn at 1.94 Å (4 O), Ga at 2.02 Å (4 O), Zn at 2.49 Å (3 O)", "Bader_charge_e": -0.8}], "atoms_within_3.5_Å_of_the_moving_F_xyz": "F 0.00 0.00 0.00; Zn 0.13 1.38 -1.36; Ga -1.58 -0.44 1.17; O -0.05 -1.05 2.15; Zn 1.63 -0.14 1.88; Zn 1.86 -1.21 -1.17; O -2.62 0.36 -0.13; O 2.11 0.81 -1.41; O 2.28 -1.57 0.79; O -0.80 2.80 -0.19; O 0.39 -2.30 -1.87; O -0.93 0.26 -2.87; Zn 0.67 -2.75 1.24; Zn -2.43 -0.47 -1.86; O -1.97 -2.27 0.98", "imaginary_wavenumber_cm⁻¹": 80}, "end": {"it_is": "a fluoride ion", "its_anions": [{"atom": "F", "its_metals_(and_how_many_O_each_has)": "Zn at 2.00 Å (4 O), Ga at 2.09 Å (4 O), Zn at 2.39 Å (4 O), Zn at 2.50 Å (4 O)", "Bader_charge_e": -0.81}]}, "end_over_the_start_eV": {"r²SCAN": 0.98, "HSE06": 0.98, "DD-PBE0": 0.98, "HISS": 1.02, "HSE06, relaxed": 0.98}, "barrier_eV": {"r²SCAN": 1.21, "HSE06": 1.2, "DD-PBE0": 1.19, "HISS": 1.14, "HSE06, relaxed": 1.2}, "barrier's_range_across_methods": {"eV": 0.08, "percent_of_their_mean": 6}, "zero-point_change_eV": 0.03, "rates": {"100 °C": {"prefactor_THz": 1.1, "log10_of_the_rate_per_second": {"r²SCAN": -4.3, "HSE06": -4.1, "DD-PBE0": -4.0, "HISS": -3.3, "HSE06, relaxed": -4.1}, "range_in_decades": 1.0}, "250 °C": {"prefactor_THz": 1.3, "log10_of_the_rate_per_second": {"r²SCAN": 0.4, "HSE06": 0.6, "DD-PBE0": 0.7, "HISS": 1.2, "HSE06, relaxed": 0.6}, "range_in_decades": 0.7}, "400 °C": {"prefactor_THz": 1.4, "log10_of_the_rate_per_second": {"r²SCAN": 3.1, "HSE06": 3.2, "DD-PBE0": 3.3, "HISS": 3.7, "HSE06, relaxed": 3.2}, "range_in_decades": 0.6}}}], "barriers_of_the_other_hops_that_were_found,_in_r²SCAN_at_the_lower_cutoff_eV": [1.41, 2.04, 2.08, 2.35]}], "note_on_the_runs": "A run of rough relaxations has up to four, with the time of all and the steps of the longest.", "run_times": ["rough r²SCAN relaxations of a search, in our DFT code, 6 runs (157 atoms): 124 to 2,010 s each on 4 vCPUs (AMD EPYC, Intel Xeon).", "rough r²SCAN bands, with their saddles and descents, in our DFT code, 30 runs (157 atoms): 192 to 6,550 s each on 4 vCPUs (AMD EPYC, AMD EPYC 9755, Intel Xeon).", "r²SCAN saddle search and single point, in our DFT code, 2 runs (157 atoms): 185 to 221 s each on 8 vCPUs (AMD EPYC, AMD EPYC 9755).", "single points in HSE06, DD-PBE0, HISS, with the search for lower states, in our DFT code, 4 runs (157 atoms): 37 to 44 s each on one H100.", "HSE06 saddle search and single point, in our DFT code, 2 runs (157 atoms): 26 to 29 s each on one H100.", "r²SCAN relaxation and single point, in our DFT code, 2 runs (157 atoms): 165 to 172 s each on 8 vCPUs (AMD EPYC).", "HSE06 relaxation and single point, in our DFT code, 2 runs (157 atoms): 21 s each on one H100.", "the whole cell's rough r²SCAN force constants, by finite differences, in our DFT code, 3 runs (157 atoms): 164 to 198 s each on one H100."]}